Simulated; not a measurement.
{"step": "CH3C(CH3)N* → CH3C(CH2)N* + H*", "face": "Al₃Ta(110)", "method": "r²SCAN+rVV10 single points in two plane-wave PAW programs, our DFT code and VASP 6.6.1 (at 600 eV, mostly on its GW or hard potentials, with real-space projectors and from a rough start in RPBE), on a saddle and the minima on its two sides, as rev-vdW-DF2 made them from a learned potential's path. They share the slab of 84 atoms, the k-mesh and the smearing. Both values are without spin, so that they can be compared. rev-vdW-DF2 found no moment at the saddle, though r²SCAN may have a lower, magnetic state. The minima needn't be the lowest states of the reactants and products, and a star marks what is adsorbed. This tests the programs, and says nothing of the functional's own error.", "bonded": {"before": "N to 2 Al", "top": "H to 1 Al; N to 2 Al and 1 Ta", "after": "H to 1 Al; N to 2 Al and 1 Ta"}, "top_above_the_minimum_before_it_eV": {"our DFT code": 1.177, "VASP": 1.165, "difference": "0.012 eV, 1.0% of their mean size"}, "top_above_the_minimum_after_it_eV": {"our DFT code": 0.411, "VASP": 0.408, "difference": "0.003 eV, 0.7% of their mean size"}, "run_times": ["r²SCAN+rVV10 single point on a slab in our DFT code, with a search for lower electronic states, 3 runs (94 atoms): 252 to 462 s each on 16 vCPUs (Intel Xeon)."]}